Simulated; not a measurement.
{"formula": "La5Y3O12", "space_group": "I2_12_12_1", "property": "orbital make-up of the electronic states", "method": {"name": "r²SCAN, with Löwdin's projections of the states", "program": "our DFT code", "known_error": "In our tests on 61 crystals, our DFT code and VASP agreed within 0.05 eV on a centre and 1 point on a share nine times in ten, but another choice of orbitals often changes a share by 10 to 60% of itself, and typically moves a centre by 0.1 eV, or by 0.3 for an early metal's d and 0.7 for a metal's p."}, "notes": ["Our DFT code projects the states on free atoms' orbitals, made orthogonal by Löwdin's method, and our own script averages over energy, so counts and shares are approximate.", "A shell's centre is the mean energy of the middle 80% of its filled states, over all its element's atoms, and its marks are the means around their 10% and 90% points. Its count includes its share of the bonds, so a formally empty shell has one too.", "What a shell has below the lowest energy that is counted, as in the 2s bands of N, O and F, is left out, so its count can be short.", "Energies are from the valence-band top, and states are counted down to −12 eV. A shell may have gaps between its marks, so its centre is a mean and needn't be a level. Weight in a distant band can pull a mark far out, and the centre too.", "The shares of the highest filled and the lowest empty state are means over any states that are degenerate with them. Those within 0.3 eV can differ, since a flatter band nearby can outweigh that state.", "The d shells of La and Y are wide enough to take in part of the neighbours' states, so their weight in the filled states can be too high.", "The f shell of La is empty in the free atom, so its count is mixed in from other states, and its weight in the filled states depends much on the projection.", "r²SCAN puts the empty f levels of La too low, so their share of the lowest empty states can be too high.", "The remaining notes are on the crystal's structure and ground state.", "The gap in r²SCAN is typically 20 to 30% too narrow, by our tests."], "caution": "Some of these results are doubtful; see the notes after them.", "values": {"filled_shells": {"La 5d": {"electrons_per_atom": 1.2, "centre_eV": -1.84, "lower_mark_eV": -2.6, "upper_mark_eV": -0.8}, "La 4f": {"electrons_per_atom": 0.2, "centre_eV": -0.98, "lower_mark_eV": -2.1, "upper_mark_eV": -0.3}, "Y 4d": {"electrons_per_atom": 1.1, "centre_eV": -1.81, "lower_mark_eV": -2.5, "upper_mark_eV": -0.8}, "O 2p": {"electrons_per_atom": 4.8, "centre_eV": -1.33, "lower_mark_eV": -2.4, "upper_mark_eV": -0.4}}, "shares_within_0.3_eV_of_the_valence_band_top_percent": {"O 2p": 89, "La 4f": 3, "La 5d": 1, "Y 4d": 1, "the rest": 6}, "shares_within_0.3_eV_of_the_conduction_band_bottom_percent": {"La 5d": 22, "La 4f": 12, "Y 4d": 10, "O 2p": 9, "the rest": 47}, "shares_of_the_highest_filled_state_percent": {"O 2p": 90, "La 4f": 2, "La 5d": 1, "the rest": 7}, "shares_of_the_lowest_empty_state_percent": {"La 5d": 20, "La 4f": 11, "Y 4d": 9, "O 2p": 7, "the rest": 54}}, "structure": {"cell": {"a": 11.066, "b": 11.075, "c": 11.144}, "sites": [["La", "4a", 0.2182, 0, 0.25], ["La", "4a", 0.7222, 0, 0.25], ["La", "4b", 0.25, 0.7813, 0], ["La", "4c", 0, 0.25, 0.2144], ["La", "4c", 0, 0.25, 0.7217], ["Y", "4b", 0.25, 0.2848, 0], ["Y", "8d", 0.0003, 0.0039, 0.9976], ["O", "8d", 0.0932, 0.1317, 0.3735], ["O", "8d", 0.1038, 0.3591, 0.8761], ["O", "8d", 0.126, 0.0945, 0.6355], ["O", "8d", 0.1281, 0.4026, 0.1291], ["O", "8d", 0.1346, 0.3746, 0.5964], ["O", "8d", 0.14, 0.1333, 0.0901]], "relaxed_in": "r²SCAN", "starting_structure": "a guess, made by putting other elements into another crystal's structure, and relaxing or resizing it with learned potentials"}, "ground_state": {"method": "r²SCAN", "program": "our DFT code", "energy_above_hull_meV_per_atom": 28, "magnetic_order": "none"}, "notes_on_the_results": {"notes": ["The rest of the states lies in shells that aren't named, such as most elements' outer s, or in no orbital, as between the atoms. At the conduction-band bottom it is so large that the named shells are a poor description. Most metals' empty p shells aren't projected on, so their neighbours' counts and shares take in part of that weight."]}, "run_times": {"this_property": ["Our DFT code, r²SCAN single point with density of states (40 atoms, 4×4×4 k-mesh, 7×7×7 k-mesh for the density of states): 4.6 min on 16 vCPUs (Intel Xeon)."]}}